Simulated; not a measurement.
{"material": "P6/mmm La₁₀Si₈O₃(10-10) on C2/m ZnV₂O₆(10-1)", "family": "metals on semiconductors and insulators", "design": {"substrate": "ZnV2O6", "film": "La10Si8O3", "fit": 1}, "method": "One abrupt interface between two stoichiometric slabs in vacuum, at 0 K, with the film strained to the substrate. Indices are on the axes of each space group's standard setting. Each crystal was relaxed beforehand in r²SCAN+rVV10 in VASP. The learned potential PET-MAD ranked its faces and endings, and with D3 chose the arrangement, and but for magnetic metals and some other magnets set the film's thinning and inner displacements and each slab's far face, which DFT holds as they are. r²SCAN+rVV10 in our DFT code (PAW, 480 eV, dipole correction) relaxed up to 6 Å on each side of the interface, and the same atoms of each slab alone, for up to three pairs of endings. The values are those of the pair with the highest work of separation less the cost of its two cuts, which is the potential's less what the bare slabs gain in DFT. Band edges are those of the unstrained bulk crystals in HSE06, plus any spin–orbit shift from r²SCAN in VASP, lined up by the atoms' potentials in each slab's middle, and followed to the interface along any field there.", "check_against_measurements": {"summary": "The barriers were compared with published measurements on 249 pairs, whatever face was measured and with a pair's two barriers related by its measured gap, and were 0.45 eV off for electrons and 0.53 for holes (root mean square), with the largest misses on wide gaps. Their differences between two substrates under one metal beat predicting none, though for electrons only narrowly without the gaps of over 5 eV, but those between two metals on one substrate didn't: they were 0.44 eV off against 0.38, though 70% of those measured at 0.2 eV or more had the right sign. The works were compared with those of 62 pairs, mostly from liquid drops on ceramics or glass and then raised by 28% (the median by which the solid metals' calculated surface energies exceed their liquids' measured surface tensions), and were 0.76 J/m² too high on average, most of all on nitrides, SiC and diamond, and their differences were worse than predicting none (1.04 against 0.54 J/m²). The dipole is unchecked. Where two metals' barriers were calculated to differ by 0.65 eV or more, the measured difference was typically a third of that, so a ranking of metals is the calculation's, and may not hold in real contacts. The 25 electron barriers that were calculated at 0.6 eV or less, with 1.5 eV or more for holes, were 0.5 eV too low on average. About a fifth of the library was added after this comparison: most of its magnets, ordered alloys and semimetals, every crystal of over 24 atoms, and those with Pr, Nd or a noble gas. Eleven electron barriers with those metals, seven of them Cr's, were then 0.77 eV off, or 0.43 without Cr on BN, which was 2.2 eV too low. Three more were stopped unfinished.", "properties": {"electron barrier": {"bar": "missed, with an error in a change of substrate of 0.63 eV, against a bar of 0.40 and 1.31 for predicting no change", "least_change_taken_as_resolved": "0.65 eV"}, "hole barrier": {"bar": "missed, with an error in a change of substrate of 0.80 eV, against a bar of 0.40 and 1.71 for predicting no change", "least_change_taken_as_resolved": "0.8 eV"}}, "failed": {"a barrier's change between two metals on one substrate": "an error of 0.44 eV, against a bar of 0.40 and 0.38 for predicting no change", "work of separation": "an error in a change of 1.04 J/m², against a bar of 0.45 and 0.54 for predicting no change"}}, "known_limit": "Against measurements of liquid metals on crystals with a gap, this method's works of separation did worse than predicting no change. They are those of ideal, clean faces, and can be many times the measured ones, above all on diamond, SiC and nitrides. Our DFT code often warns that a k-mesh, which is shifted off Γ, lacks the crystal's symmetry. For 107 bulk crystals with that warning, the HSE06 gaps were within 0.1 eV of VASP's. Its effect on the slabs is untested.", "warnings": ["Nothing tests how far the two crystals would react in time, or whether this interface could be grown. Other faces, endings or oxygen contents can give very different values."], "caution": "Some of these results are doubtful; see the notes after them.", "substrate": {"formula": "ZnV2O6", "space_group": "C2/m", "lattice_lengths_A": [9.21, 3.495, 6.505], "face": "(10-1)", "cells_in_the_ending": 1, "outer_planes_before_relaxing": "O, O at 0.4 Å, VO at 0.9 Å, ZnV at 1.3 Å", "on_the_relaxed_bare_face": "each element's outermost atom lies at a depth of 0.0 Å for O, 0.7 Å for V and 1.1 Å for Zn", "hse06_gap_eV": 3.58, "r2scan_rvv10_gap_without_spin_orbit_coupling_eV": 2.41, "spin_orbit_coupling_included": true, "bare_ionisation_energy_eV": 8.52, "bare_electron_affinity_eV": 4.94}, "film": {"formula": "La10Si8O3", "space_group": "P6/mmm", "lattice_lengths_A": [10.943, 10.943, 4.663], "face": "(10-10)", "cells_in_the_ending": 1, "outer_planes_before_relaxing": "La₂Si₂, Si at 1.2 Å, La at 2.0 Å, La₂O₂ at 2.7 Å", "on_the_relaxed_bare_face": "each element's outermost atom lies at a depth of 0.0 Å for La, 0.6 Å for Si and 3.0 Å for O", "note": "The lattice lengths are the unstrained crystal's, and the bare levels the strained film's.", "bare_work_function_eV": 2.57}, "fit": "2 cells of La₁₀Si₈O₃(10-10) on 3 of ZnV₂O₆(10-1), with [0001] along [101], in 94.1 Å² and 246 atoms; the film is strained by −3.7% and −4.2% in the plane and +3.8% along its normal", "values": {"electron_barrier_eV": 0.39, "hole_barrier_eV": 3.2, "work_of_separation_J_per_m2": 2.44, "shortest_distance_across_A": 2.28, "interface_dipole_eV": -2.76}, "standard_errors": {"electron_barrier_eV": 0.2, "hole_barrier_eV": 0.2, "interface_dipole_eV": 0.2}, "definitions": {"electron_barrier_eV": "The substrate's conduction edge less the Fermi level.", "hole_barrier_eV": "The Fermi level less the substrate's valence edge.", "work_of_separation_J_per_m2": "The energy to part the interface into two relaxed slabs, with the film still strained.", "shortest_distance_across_A": "The shortest distance between an atom of the substrate and one of the film.", "interface_dipole_eV": "How far joining raises the film's levels against the substrate's, from where a common vacuum level puts them.", "standard_errors": "Rough allowances for tied endings, a field in a slab, charge in r²SCAN's bands or a semimetal's gap on the k-mesh. They aren't statistical, and leave out the method's own error."}, "search": ["the learned potential PET-MAD, with D3's dispersion, relaxed 40 placings of 3 pairs of endings, and has a work of separation of 2.61 J/m² for this one", "ZnV₂O₆ ends, before relaxing and in one cell of its face, in O, O at 0.4 Å, VO at 0.9 Å, ZnV at 1.3 Å", "La₁₀Si₈O₃ ends, before relaxing and in one cell of its face, in La₂Si₂, Si at 1.2 Å, La at 2.0 Å, La₂O₂ at 2.7 Å"], "other_endings": ["in the same DFT with La₁₀Si₈O₃ ending in LaO, La at 0.8 Å, Si at 1.6 Å, La₂Si₂ at 2.7 Å (the cut goes through a plane of La₂O₂, and leaves it partly filled, with LaO), which ranks 0.10 J/m² behind: electron barrier 0.46 eV, hole barrier 3.12 eV, dipole −3.04 eV and work of separation 2.31 J/m², with a bare work function of 2.36 eV for La₁₀Si₈O₃ and O–V nearest across (its joined cell's furthest atom, of Zn, moved 1.94 Å; less sure, for charge in r²SCAN's own bands, a rearranged joined cell, the start of a reaction or of mixing and a slab that may have changed form)", "in the same DFT with La₁₀Si₈O₃ ending in La₂Si₂O, La₂Si₂ at 2.0 Å, which ranks 0.91 J/m² behind: electron barrier 0.43 eV, hole barrier 3.15 eV, dipole −2.69 eV and work of separation 1.52 J/m², with a bare work function of 2.69 eV for La₁₀Si₈O₃ and La–O nearest across (its joined cell's furthest atom, of Zn, moved 1.43 Å; less sure, for charge in r²SCAN's own bands, a rearranged joined cell and a slab that may have changed form)"], "bonding": "shortest distance across 2.28 Å (La–O, the film's atom first); contacts within 1.17 times their covalent radii and 0.7 Å of both atoms' shortest: La–O 14.9 per nm² at 2.28–2.69 Å", "structure": {"cell_A": [[0.0, 8.976, 0.0], [-10.486, 0.0, 0.0], [0.0, 0.0, 51.2]], "symbols": "O O O V Zn V O O O O O O V Zn V O O O O O O V Zn V O O O O O O V Zn V O O O O O O V Zn V O O O O O O V Zn V O O O O O O V Zn V O O O O O O V Zn V O O O O O O V Zn V O O O O O O V Zn V O O O O O O V Zn V O O O O O O V Zn V O O O O O O V Zn V O O O O O O V Zn V O O O O O O V Zn V O O O O O O V Zn V O O O O O O V Zn V O O O O O O V Zn V O O O La La Si Si O La La Si Si Si La La La O O La Si Si Si La La La La Si Si O La La Si Si Si La La La O O La Si Si Si La La La La Si Si O La La Si Si Si La La La O O La Si Si Si La La La La Si Si O La La Si Si Si La La La O O La Si Si Si La La", "substrate_atoms": 162, "positions_from_the_learned_potential_A": [[-5.21, 5.87, 6.87], [-3.5, 3.95, 7.01], [-5.19, 8.54, 7.39], [-5.36, 3.99, 7.54], [-3.5, 1.22, 7.91], [-5.21, 7.05, 8.07], [-5.23, 2.17, 7.65], [-3.48, 6.85, 8.67], [-5.34, 4.51, 9.1], [-6.98, 0.5, 9.74], [-5.23, 7.35, 10.15], [-7.01, 2.96, 10.68], [-6.99, 7.14, 10.7], [-5.24, 4.26, 10.99], [-3.5, 1.38, 11.17], [-3.5, 5.58, 11.25], [-5.25, 1.2, 11.72], [-3.5, 8.1, 12.11], [-5.24, 3.81, 12.86], [-3.5, 1.74, 13.24], [-5.24, 6.36, 13.72], [-5.24, 1.59, 13.79], [-3.5, 7.67, 14.02], [-5.24, 4.78, 14.25], [-5.24, 0.0, 14.32], [-3.5, 4.62, 14.8], [-5.24, 2.55, 15.18], [-6.99, 7.24, 15.93], [-5.24, 5.17, 16.31], [-6.99, 0.81, 16.79], [-6.99, 5.01, 16.87], [-5.24, 2.12, 17.1], [-3.5, 8.2, 17.32], [-3.5, 3.43, 17.4], [-5.24, 8.05, 17.88], [-3.5, 5.98, 18.26], [-5.24, 1.69, 19.01], [-3.5, 8.63, 19.49], [-5.33, 4.18, 19.94], [-5.25, 8.34, 19.83], [-3.51, 5.46, 20.11], [-5.27, 2.59, 20.43], [-5.26, 6.79, 20.4], [-3.53, 2.4, 21.04], [-5.27, 0.35, 21.42], [-6.99, 5.57, 22.21], [-5.31, 3.23, 22.54], [-7.0, 7.91, 23.91], [-6.99, 2.94, 23.07], [-3.46, 0.21, 22.2], [-3.48, 5.93, 23.54], [-3.76, 1.47, 23.82], [-5.25, 6.07, 24.45], [-3.52, 4.12, 24.36], [-1.71, 5.87, 6.87], [-0.0, 3.95, 7.01], [-1.69, 8.54, 7.39], [-1.87, 3.99, 7.54], [-0.0, 1.22, 7.91], [-1.72, 7.05, 8.07], [-1.73, 2.17, 7.65], [-10.47, 6.85, 8.67], [-1.85, 4.51, 9.1], [-3.48, 0.5, 9.74], [-1.74, 7.35, 10.15], [-3.51, 2.96, 10.68], [-3.49, 7.14, 10.7], [-1.74, 4.26, 10.99], [-0.0, 1.38, 11.17], [-0.0, 5.58, 11.25], [-1.75, 1.2, 11.72], [-0.0, 8.1, 12.11], [-1.75, 3.81, 12.86], [-0.0, 1.74, 13.24], [-1.75, 6.36, 13.72], [-1.75, 1.59, 13.79], [0.0, 7.67, 14.02], [-1.75, 4.78, 14.25], [-1.75, 0.0, 14.32], [0.0, 4.62, 14.8], [-1.75, 2.55, 15.18], [-3.5, 7.24, 15.93], [-1.75, 5.17, 16.31], [-3.5, 0.81, 16.79], [-3.5, 5.01, 16.87], [-1.75, 2.12, 17.1], [-0.0, 8.2, 17.32], [-0.0, 3.43, 17.4], [-1.75, 8.05, 17.88], [-0.0, 5.98, 18.26], [-1.75, 1.69, 19.01], [-10.48, 8.63, 19.49], [-1.75, 4.17, 19.98], [-1.75, 8.32, 19.81], [-0.0, 5.46, 20.11], [-1.75, 2.56, 20.45], [-1.75, 6.8, 20.45], [-10.45, 2.4, 21.05], [-1.75, 0.42, 21.37], [-3.61, 5.21, 22.04], [-1.75, 3.0, 22.59], [-3.67, 7.74, 23.43], [-3.53, 2.96, 23.02], [-0.03, 0.2, 22.2], [-0.04, 5.93, 23.54], [-10.22, 1.47, 23.82], [-1.76, 6.02, 23.77], [-10.48, 4.12, 24.36], [-8.7, 5.87, 6.87], [-6.99, 3.95, 7.01], [-8.68, 8.54, 7.39], [-8.86, 3.99, 7.54], [-6.99, 1.22, 7.91], [-8.71, 7.05, 8.07], [-8.72, 2.17, 7.65], [-6.97, 6.85, 8.67], [-8.84, 4.51, 9.1], [-10.47, 0.5, 9.74], [-8.73, 7.35, 10.15], [-0.02, 2.96, 10.68], [-10.48, 7.14, 10.7], [-8.73, 4.26, 10.99], [-6.99, 1.38, 11.17], [-7.0, 5.58, 11.25], [-8.74, 1.2, 11.72], [-6.99, 8.1, 12.11], [-8.74, 3.81, 12.86], [-6.99, 1.74, 13.24], [-8.74, 6.36, 13.72], [-8.74, 1.59, 13.79], [-6.99, 7.67, 14.02], [-8.74, 4.78, 14.25], [-8.74, 0.0, 14.32], [-6.99, 4.62, 14.8], [-8.74, 2.55, 15.18], [-10.49, 7.24, 15.93], [-8.74, 5.17, 16.31], [-10.49, 0.81, 16.79], [-10.49, 5.01, 16.87], [-8.74, 2.12, 17.1], [-6.99, 8.2, 17.32], [-6.99, 3.43, 17.4], [-8.74, 8.05, 17.88], [-6.99, 5.98, 18.26], [-8.74, 1.69, 19.01], [-6.99, 8.64, 19.46], [-8.66, 4.18, 19.94], [-8.73, 8.34, 19.83], [-7.0, 5.5, 20.17], [-8.71, 2.59, 20.43], [-8.72, 6.79, 20.4], [-7.0, 2.33, 21.08], [-8.72, 0.35, 21.42], [-10.37, 5.23, 22.04], [-8.68, 3.23, 22.55], [-10.32, 7.74, 23.45], [-10.45, 2.95, 23.02], [-7.0, 0.13, 22.29], [-7.0, 6.02, 23.79], [-6.98, 1.48, 23.9], [-8.75, 6.07, 24.45], [-6.99, 4.13, 24.52], [-1.74, 4.21, 44.02], [-6.97, 1.96, 44.33], [-10.05, 1.97, 44.07], [-3.92, 1.97, 44.07], [-6.98, 4.21, 43.63], [-8.86, 4.21, 42.05], [-5.11, 4.21, 42.04], [-2.91, 1.97, 41.98], [-0.57, 1.97, 41.98], [-6.99, 1.97, 40.84], [-1.74, 4.21, 40.05], [-4.32, 1.97, 39.13], [-9.62, 1.97, 39.14], [-4.4, 4.21, 39.46], [-9.62, 4.21, 39.48], [-6.98, 4.21, 38.43], [-1.73, 1.97, 37.5], [-5.81, 1.96, 36.42], [-8.16, 1.98, 36.42], [-10.33, 4.23, 36.23], [-3.64, 4.2, 36.23], [-6.98, 4.21, 34.27], [-1.74, 1.97, 34.12], [-4.75, 1.95, 34.27], [-9.22, 1.99, 34.27], [-1.75, 4.21, 34.44], [-3.71, 4.19, 32.17], [-10.26, 4.23, 32.17], [-8.15, 1.97, 32.14], [-5.82, 1.95, 32.14], [-1.75, 1.97, 31.08], [-6.99, 4.2, 30.18], [-9.51, 1.94, 29.17], [-4.47, 1.92, 29.17], [-9.65, 4.21, 29.77], [-4.32, 4.2, 29.75], [-1.76, 4.24, 28.7], [-6.99, 2.11, 27.63], [-0.65, 1.91, 26.77], [-2.88, 1.9, 26.74], [-5.1, 4.25, 26.05], [-8.91, 4.25, 26.05], [-1.74, 8.7, 44.02], [-6.97, 6.45, 44.33], [-10.05, 6.46, 44.07], [-3.92, 6.46, 44.07], [-6.98, 8.7, 43.63], [-8.86, 8.7, 42.05], [-5.11, 8.7, 42.04], [-2.91, 6.46, 41.98], [-0.57, 6.46, 41.98], [-6.99, 6.45, 40.84], [-1.74, 8.7, 40.05], [-4.32, 6.46, 39.13], [-9.62, 6.45, 39.14], [-4.4, 8.7, 39.46], [-9.62, 8.7, 39.48], [-6.98, 8.7, 38.43], [-1.73, 6.46, 37.5], [-5.81, 6.44, 36.42], [-8.16, 6.47, 36.42], [-10.33, 8.72, 36.23], [-3.64, 8.69, 36.23], [-6.98, 8.7, 34.27], [-1.74, 6.45, 34.12], [-4.75, 6.44, 34.27], [-9.22, 6.48, 34.27], [-1.75, 8.7, 34.44], [-3.71, 8.68, 32.17], [-10.26, 8.71, 32.17], [-8.15, 6.46, 32.14], [-5.82, 6.44, 32.14], [-1.75, 6.45, 31.07], [-6.99, 8.71, 30.26], [-9.46, 6.49, 29.21], [-4.52, 6.48, 29.2], [-9.62, 8.7, 29.86], [-4.35, 8.7, 29.86], [-1.75, 8.66, 28.66], [-6.99, 6.34, 27.58], [-0.62, 6.48, 26.77], [-2.89, 6.48, 26.76], [-4.96, 8.53, 25.11], [-9.03, 8.52, 25.13]], "relaxed_positions_A": [[-5.21, 5.87, 6.87], [-3.5, 3.95, 7.01], [-5.19, 8.54, 7.39], [-5.36, 3.99, 7.54], [-3.5, 1.22, 7.91], [-5.21, 7.05, 8.07], [-5.23, 2.17, 7.65], [-3.48, 6.85, 8.67], [-5.34, 4.51, 9.1], [-6.98, 0.5, 9.74], [-5.23, 7.35, 10.15], [-7.01, 2.96, 10.68], [-6.99, 7.14, 10.7], [-5.24, 4.26, 10.99], [-3.5, 1.38, 11.17], [-3.5, 5.58, 11.25], [-5.25, 1.2, 11.72], [-3.5, 8.1, 12.11], [-5.24, 3.81, 12.86], [-3.5, 1.74, 13.24], [-5.24, 6.36, 13.72], [-5.24, 1.59, 13.79], [-3.5, 7.67, 14.02], [-5.24, 4.78, 14.25], [-5.24, 0.0, 14.32], [-3.5, 4.62, 14.8], [-5.24, 2.55, 15.18], [-6.99, 7.24, 15.93], [-5.24, 5.17, 16.31], [-6.99, 0.81, 16.79], [-6.99, 5.01, 16.87], [-5.24, 2.12, 17.1], [-3.5, 8.2, 17.32], [-3.5, 3.43, 17.4], [-5.24, 8.05, 17.88], [-3.5, 5.98, 18.26], [-5.24, 1.69, 19.01], [-3.5, 8.65, 19.5], [-5.32, 4.19, 19.94], [-5.25, 8.33, 19.83], [-3.48, 5.48, 20.14], [-5.27, 2.6, 20.42], [-5.25, 6.79, 20.43], [-3.53, 2.41, 21.05], [-5.28, 0.37, 21.43], [-6.99, 5.56, 22.21], [-5.28, 3.26, 22.57], [-6.99, 7.88, 23.91], [-6.99, 2.94, 23.05], [-3.47, 0.2, 22.2], [-3.47, 5.94, 23.56], [-3.74, 1.49, 23.82], [-5.23, 6.07, 24.44], [-3.48, 4.12, 24.36], [-1.71, 5.87, 6.87], [-0.0, 3.95, 7.01], [-1.69, 8.54, 7.39], [-1.87, 3.99, 7.54], [-0.0, 1.22, 7.91], [-1.72, 7.05, 8.07], [-1.73, 2.17, 7.65], [-10.47, 6.85, 8.67], [-1.85, 4.51, 9.1], [-3.48, 0.5, 9.74], [-1.74, 7.35, 10.15], [-3.51, 2.96, 10.68], [-3.49, 7.14, 10.7], [-1.74, 4.26, 10.99], [-0.0, 1.38, 11.17], [-0.0, 5.58, 11.25], [-1.75, 1.2, 11.72], [0.0, 8.1, 12.11], [-1.75, 3.81, 12.86], [0.0, 1.74, 13.24], [-1.75, 6.36, 13.72], [-1.75, 1.59, 13.79], [0.0, 7.67, 14.02], [-1.75, 4.78, 14.25], [-1.75, 0.0, 14.32], [0.0, 4.62, 14.8], [-1.75, 2.55, 15.18], [-3.5, 7.24, 15.93], [-1.75, 5.17, 16.31], [-3.5, 0.81, 16.79], [-3.5, 5.01, 16.87], [-1.75, 2.12, 17.1], [0.0, 8.2, 17.32], [0.0, 3.43, 17.4], [-1.75, 8.05, 17.88], [0.0, 5.98, 18.26], [-1.75, 1.69, 19.01], [-10.48, 8.65, 19.5], [-1.75, 4.18, 19.98], [-1.75, 8.32, 19.81], [-0.02, 5.48, 20.14], [-1.75, 2.57, 20.44], [-1.75, 6.8, 20.47], [-10.45, 2.41, 21.05], [-1.75, 0.44, 21.38], [-3.59, 5.23, 22.06], [-1.75, 3.06, 22.58], [-3.69, 7.74, 23.44], [-3.53, 2.97, 23.02], [-0.03, 0.2, 22.21], [-0.03, 5.94, 23.56], [-10.24, 1.49, 23.82], [-1.75, 6.07, 23.82], [-10.5, 4.13, 24.36], [-8.7, 5.87, 6.87], [-6.99, 3.95, 7.01], [-8.68, 8.54, 7.39], [-8.86, 3.99, 7.54], [-6.99, 1.22, 7.91], [-8.71, 7.05, 8.07], [-8.72, 2.17, 7.65], [-6.97, 6.85, 8.67], [-8.84, 4.51, 9.1], [-10.47, 0.5, 9.74], [-8.73, 7.35, 10.15], [-0.02, 2.96, 10.68], [-10.48, 7.14, 10.7], [-8.73, 4.26, 10.99], [-6.99, 1.38, 11.17], [-7.0, 5.58, 11.25], [-8.74, 1.2, 11.72], [-6.99, 8.1, 12.11], [-8.74, 3.81, 12.86], [-6.99, 1.74, 13.24], [-8.74, 6.36, 13.72], [-8.74, 1.59, 13.79], [-6.99, 7.67, 14.02], [-8.74, 4.78, 14.25], [-8.74, 0.0, 14.32], [-6.99, 4.62, 14.8], [-8.74, 2.55, 15.18], [-10.49, 7.24, 15.93], [-8.74, 5.17, 16.31], [-10.49, 0.81, 16.79], [-10.49, 5.01, 16.87], [-8.74, 2.12, 17.1], [-6.99, 8.2, 17.32], [-6.99, 3.43, 17.4], [-8.74, 8.05, 17.88], [-6.99, 5.98, 18.26], [-8.74, 1.69, 19.01], [-6.99, 8.64, 19.46], [-8.67, 4.19, 19.94], [-8.74, 8.33, 19.83], [-6.99, 5.51, 20.18], [-8.72, 2.6, 20.42], [-8.73, 6.79, 20.43], [-6.99, 2.38, 21.1], [-8.7, 0.37, 21.43], [-10.39, 5.23, 22.06], [-8.7, 3.26, 22.58], [-10.29, 7.74, 23.45], [-10.46, 2.97, 23.02], [-6.99, 0.1, 22.31], [-6.99, 5.99, 23.79], [-6.99, 1.49, 23.89], [-8.75, 6.07, 24.44], [-6.99, 4.14, 24.5], [-1.75, 4.22, 44.0], [-6.98, 1.97, 44.31], [-10.06, 1.98, 44.05], [-3.93, 1.98, 44.05], [-6.99, 4.22, 43.61], [-8.87, 4.22, 42.03], [-5.11, 4.22, 42.02], [-2.92, 1.97, 41.96], [-0.58, 1.98, 41.96], [-6.99, 1.97, 40.82], [-1.74, 4.22, 40.03], [-4.33, 1.97, 39.11], [-9.62, 1.97, 39.12], [-4.41, 4.22, 39.44], [-9.62, 4.22, 39.46], [-6.98, 4.22, 38.41], [-1.74, 1.98, 37.48], [-5.82, 1.96, 36.4], [-8.16, 1.99, 36.4], [-10.34, 4.24, 36.21], [-3.65, 4.2, 36.21], [-6.99, 4.22, 34.25], [-1.74, 1.97, 34.1], [-4.75, 1.96, 34.25], [-9.23, 1.99, 34.25], [-1.75, 4.22, 34.42], [-3.71, 4.2, 32.15], [-10.27, 4.23, 32.15], [-8.16, 1.98, 32.12], [-5.83, 1.96, 32.12], [-1.75, 1.97, 31.06], [-6.99, 4.2, 30.21], [-9.48, 1.94, 29.12], [-4.5, 1.93, 29.12], [-9.62, 4.22, 29.77], [-4.36, 4.21, 29.77], [-1.75, 4.24, 28.62], [-6.99, 1.98, 27.53], [-0.64, 1.92, 26.76], [-2.86, 1.92, 26.76], [-5.08, 4.25, 26.05], [-8.91, 4.25, 26.04], [-1.75, 8.71, 44.0], [-6.98, 6.45, 44.31], [-10.06, 6.47, 44.05], [-3.93, 6.46, 44.05], [-6.99, 8.7, 43.61], [-8.87, 8.7, 42.03], [-5.11, 8.71, 42.02], [-2.92, 6.46, 41.96], [-0.58, 6.46, 41.96], [-6.99, 6.46, 40.82], [-1.74, 8.7, 40.03], [-4.33, 6.46, 39.11], [-9.62, 6.46, 39.12], [-4.41, 8.71, 39.44], [-9.62, 8.7, 39.46], [-6.98, 8.7, 38.41], [-1.74, 6.46, 37.48], [-5.82, 6.45, 36.4], [-8.16, 6.47, 36.4], [-10.34, 8.72, 36.21], [-3.65, 8.69, 36.21], [-6.99, 8.71, 34.25], [-1.74, 6.46, 34.1], [-4.75, 6.45, 34.25], [-9.23, 6.48, 34.25], [-1.75, 8.7, 34.42], [-3.71, 8.69, 32.15], [-10.27, 8.72, 32.15], [-8.16, 6.47, 32.12], [-5.83, 6.45, 32.12], [-1.75, 6.46, 31.05], [-6.99, 8.72, 30.22], [-9.43, 6.49, 29.15], [-4.55, 6.49, 29.15], [-9.63, 8.71, 29.84], [-4.34, 8.7, 29.84], [-1.75, 8.67, 28.61], [-6.99, 6.54, 27.47], [-0.61, 6.48, 26.78], [-2.89, 6.48, 26.78], [-4.96, 8.5, 25.18], [-9.02, 8.5, 25.18]], "largest_force_eV_per_A": 0.037}, "notes_on_the_results": {"warnings": ["The Fermi level has reached r²SCAN's own conduction band, whose carriers hold it back, so the barriers are less sure. The edges are read just behind the relaxed atoms.", "The joined cell has rearranged, moving an atom of Zn in ZnV₂O₆ by 2.1 Å and an atom of La in La₁₀Si₈O₃ by 1.2 Å, and another search could end elsewhere.", "In the joined cell, through much of the slab of La₁₀Si₈O₃, some distances between neighbours have changed by about 0.3 Å beyond any strain, so it may no longer have the structure that is named."]}, "run_times": ["structure search with the learned potential PET-MAD and D3 (246 atoms): 1,039 s on 16 vCPUs (AMD EPYC).", "r²SCAN+rVV10 potentials and edges of a bulk crystal in our DFT code (9 atoms): 8 s on 16 vCPUs (AMD EPYC).", "HSE06 band edges of a bulk crystal in our DFT code (9 atoms): 9 s on 16 vCPUs (AMD EPYC).", "r²SCAN+rVV10 relaxation of a slab in our DFT code, 6 runs (84 to 246 atoms): 217 to 2,631 s each on 16 vCPUs (AMD EPYC, Intel Xeon).", "r²SCAN+rVV10 single point of a slab in our DFT code, 3 runs (246 atoms): 400 to 993 s each on 60 vCPUs (AMD EPYC, Intel Xeon).", "r²SCAN+rVV10 single point of a slab in our DFT code, 3 runs (84 to 162 atoms): 282 to 367 s each on 16 vCPUs (Intel Xeon).", "r²SCAN+rVV10 relaxation of a slab in our DFT code (84 atoms): 852 s on 16 vCPUs (Intel Xeon).", "r²SCAN+rVV10 single point of a slab in our DFT code (84 atoms): 898 s on 16 vCPUs (Intel Xeon)."]}